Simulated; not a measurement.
{"series": "Reactions with CH3CH2OH in the gas: protolysis, by its H–CH3CH2O, at a precursor's Br", "what_changes": "the precursor, which may be a fragment of one or the product of its earlier exchanges, and may never have been made", "about": "These values are gathered from the members' own records, and the series may have further members that aren't given here. A pair of members is compared in the methods that have both. The methods disagree on it if two put it in opposite orders, each by more than any stated margin, and it's otherwise too close to tell if one is within that margin. Signs are counted likewise. A percentage is null where the mean size is within the margin. Agreement between methods doesn't show that they're right.", "quantities": [{"quantity": "the reaction's enthalpy at 298 K, in kJ/mol", "methods_and_checks": ["Single points in def2-TZVPD in PySCF, on ωB97X-D3(BJ) structures (or in a few cases ωB97X-V's) that the learned potential OrbMol-v2 proposed, with harmonic thermal terms. Each is one reaction of free molecules in the gas, which was listed by rule, and the pair may react faster in another way. Against measurements on small molecules, ωB97M-V missed three of our five marks. Its reaction enthalpies are off by 7 kJ/mol on average (8%) in 27 cases with no transition metal, which passed, and by 20 (24%) in 14 with one, which missed. Its 16 rates of abstraction are off threefold on average, which passed. Its 12 other rates are off twentyfold, and their changes between like cases by 106%, which missed. The worst are its only two of transition metals: Ti(NMe2)4 with NH3 is ten million times too slow, for no known reason, and Fe(CO)4 with H2, which changes spin, 20,000 times too fast. Its 20 activation energies are off by 7 kJ/mol (42%), which missed. In that order CCSD(T), which lacks that Ti case, is off by 6%, 16%, elevenfold, eightfold and 21%. Four more cases have no calculated rate. Nearly all the rates are of silanes and germanes, and none is of Mo, W, Ru, Rh or Ir, nor of an exchange between centres, a silylation, an addition to an oxo or a transfer of O."], "members": [{"member": "BBr3 + CH3CH2OH → BBr2OCH2CH3 + HBr", "ωB97M-V": -85.7, "PW6B95-D3(BJ)": -81.8, "PBE0-D3(BJ)": -77.1, "r²SCAN-D4": -81.3}, {"member": "MoO2Br2 + CH3CH2OH → MoO2(CH3CH2O)Br + HBr", "ωB97M-V": 1.7, "PW6B95-D3(BJ)": 7.6, "PBE0-D3(BJ)": 8.0, "r²SCAN-D4": 1.6}, {"member": "ScBr3 + CH3CH2OH → Sc(CH3CH2O)Br2 + HBr", "note": "Its own record has doubts.", "ωB97M-V": 3.9, "PW6B95-D3(BJ)": 8.2, "PBE0-D3(BJ)": 10.1, "r²SCAN-D4": 7.0}, {"member": "SiBr4 + CH3CH2OH → SiBr3OCH2CH3 + HBr", "note": "Its own record has doubts.", "ωB97M-V": -39.2, "PW6B95-D3(BJ)": -33.9, "PBE0-D3(BJ)": -29.6, "r²SCAN-D4": -38.3}, {"member": "TaBr5 + CH3CH2OH → Ta(CH3CH2O)Br4 + HBr", "note": "Its own record has doubts.", "ωB97M-V": -50.8, "PW6B95-D3(BJ)": -39.0, "PBE0-D3(BJ)": -38.3, "r²SCAN-D4": -45.2}, {"member": "TiBr4 + CH3CH2OH → Ti(CH3CH2O)Br3 + HBr", "ωB97M-V": -29.0, "PW6B95-D3(BJ)": -19.7, "PBE0-D3(BJ)": -19.9, "r²SCAN-D4": -22.0}, {"member": "WBr5 + CH3CH2OH → W(CH3CH2O)Br4 + HBr", "note": "Its own record has doubts.", "ωB97M-V": -59.5, "PW6B95-D3(BJ)": -43.8, "PBE0-D3(BJ)": -43.4, "r²SCAN-D4": -49.7}], "agreement": {"margin": 4.0, "all methods": {"on_each_member's_sign": {"agree": 5, "disagree": 0, "too_close_to_tell": 2}, "on_each_pair's_order": {"agree": 20, "disagree": 0, "too_close_to_tell": 1}}, "PW6B95-D3(BJ) against ωB97M-V": {"on_each_member's_sign": {"agree": 5, "disagree": 0, "too_close_to_tell": 2}, "on_each_pair's_order": {"agree": 20, "disagree": 0, "too_close_to_tell": 1}, "mean_difference": 8.03, "mean_absolute_difference_as_percent_of_the_mean_size": 20.8, "mean_absolute_difference_in_changes_between_members_as_percent_of_their_mean_size": 13.2}, "PBE0-D3(BJ) against ωB97M-V": {"on_each_member's_sign": {"agree": 5, "disagree": 0, "too_close_to_tell": 2}, "on_each_pair's_order": {"agree": 20, "disagree": 0, "too_close_to_tell": 1}, "mean_difference": 9.77, "mean_absolute_difference_as_percent_of_the_mean_size": 25.4, "mean_absolute_difference_in_changes_between_members_as_percent_of_their_mean_size": 10.4}, "r²SCAN-D4 against ωB97M-V": {"on_each_member's_sign": {"agree": 5, "disagree": 0, "too_close_to_tell": 2}, "on_each_pair's_order": {"agree": 20, "disagree": 0, "too_close_to_tell": 1}, "mean_difference": 4.39, "mean_absolute_difference_as_percent_of_the_mean_size": 11.5, "mean_absolute_difference_in_changes_between_members_as_percent_of_their_mean_size": 10.8}}}, {"quantity": "the enthalpy of the fastest path's highest saddle over the free reactants at 298 K, in kJ/mol", "methods_and_checks": ["Single points in def2-TZVPD in PySCF, on ωB97X-D3(BJ) structures (or in a few cases ωB97X-V's) that the learned potential OrbMol-v2 proposed, with harmonic thermal terms. Each is one reaction of free molecules in the gas, which was listed by rule, and the pair may react faster in another way. Against measurements on small molecules, ωB97M-V missed three of our five marks. Its reaction enthalpies are off by 7 kJ/mol on average (8%) in 27 cases with no transition metal, which passed, and by 20 (24%) in 14 with one, which missed. Its 16 rates of abstraction are off threefold on average, which passed. Its 12 other rates are off twentyfold, and their changes between like cases by 106%, which missed. The worst are its only two of transition metals: Ti(NMe2)4 with NH3 is ten million times too slow, for no known reason, and Fe(CO)4 with H2, which changes spin, 20,000 times too fast. Its 20 activation energies are off by 7 kJ/mol (42%), which missed. In that order CCSD(T), which lacks that Ti case, is off by 6%, 16%, elevenfold, eightfold and 21%. Four more cases have no calculated rate. Nearly all the rates are of silanes and germanes, and none is of Mo, W, Ru, Rh or Ir, nor of an exchange between centres, a silylation, an addition to an oxo or a transfer of O."], "members": [{"member": "BBr3 + CH3CH2OH → BBr2OCH2CH3 + HBr", "ωB97M-V": 1.2, "PW6B95-D3(BJ)": 6.2, "PBE0-D3(BJ)": -3.2, "r²SCAN-D4": -9.0}, {"member": "MoO2Br2 + CH3CH2OH → MoO2(CH3CH2O)Br + HBr", "ωB97M-V": 26.2, "PW6B95-D3(BJ)": 31.0, "PBE0-D3(BJ)": 22.8, "r²SCAN-D4": 14.6}, {"member": "SiBr4 + CH3CH2OH → SiBr3OCH2CH3 + HBr", "note": "Its own record has doubts.", "ωB97M-V": 48.4, "PW6B95-D3(BJ)": 50.2, "PBE0-D3(BJ)": 46.7, "r²SCAN-D4": 44.3}, {"member": "TaBr5 + CH3CH2OH → Ta(CH3CH2O)Br4 + HBr", "note": "Its own record has doubts.", "ωB97M-V": -16.3, "PW6B95-D3(BJ)": -9.9, "PBE0-D3(BJ)": -14.3, "r²SCAN-D4": -21.7}, {"member": "TiBr4 + CH3CH2OH → Ti(CH3CH2O)Br3 + HBr", "ωB97M-V": 14.6, "PW6B95-D3(BJ)": 16.8, "PBE0-D3(BJ)": 9.3, "r²SCAN-D4": 4.9}, {"member": "WBr5 + CH3CH2OH → W(CH3CH2O)Br4 + HBr", "note": "Its own record has doubts.", "ωB97M-V": -12.0, "PW6B95-D3(BJ)": -5.9, "PBE0-D3(BJ)": -11.8, "r²SCAN-D4": -20.0}], "agreement": {"margin": 4.0, "all methods": {"on_each_member's_sign": {"agree": 5, "disagree": 1}, "on_each_pair's_order": {"agree": 14, "disagree": 0, "too_close_to_tell": 1}}, "PW6B95-D3(BJ) against ωB97M-V": {"on_each_member's_sign": {"agree": 5, "disagree": 0, "too_close_to_tell": 1}, "on_each_pair's_order": {"agree": 14, "disagree": 0, "too_close_to_tell": 1}, "mean_difference": 4.38, "mean_absolute_difference_as_percent_of_the_mean_size": 22.2, "mean_absolute_difference_in_changes_between_members_as_percent_of_their_mean_size": 7.7}, "PBE0-D3(BJ) against ωB97M-V": {"on_each_member's_sign": {"agree": 5, "disagree": 0, "too_close_to_tell": 1}, "on_each_pair's_order": {"agree": 14, "disagree": 0, "too_close_to_tell": 1}, "mean_difference": -2.1, "mean_absolute_difference_as_percent_of_the_mean_size": 14.3, "mean_absolute_difference_in_changes_between_members_as_percent_of_their_mean_size": 11.5}, "r²SCAN-D4 against ωB97M-V": {"on_each_member's_sign": {"agree": 5, "disagree": 0, "too_close_to_tell": 1}, "on_each_pair's_order": {"agree": 14, "disagree": 0, "too_close_to_tell": 1}, "mean_difference": -8.17, "mean_absolute_difference_as_percent_of_the_mean_size": 41.3, "mean_absolute_difference_in_changes_between_members_as_percent_of_their_mean_size": 11.9}}}]}